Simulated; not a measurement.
{"reaction": "Mo(PhMe)2 + CH3 → Mo(cyclo[C(CH2)CHCHCHCHCH])(PhMe) + CH4", "what": "Abstraction in the gas: CH3 takes H from C.", "abbreviations": {"PhMe": "toluene, C7H8"}, "about": "One reaction of two uncharged molecules in the gas. The first is a precursor for atomic layer or chemical vapour deposition, a fragment of one or the product of its earlier exchanges, and the other a co-reactant, etchant, by-product or radical that it may meet. Such reactions run where doses overlap, and are only analogues of those on a surface. The reaction was listed by rule, so the same pair may react faster in another way, and its molecules may never have been made. Each is taken as a monomer, though some, such as BH3 and many of Al's, dimerise. Formulas show which atoms are joined, and no multiple bonds.", "method": {"program": "PySCF 2.15.1, in Gaussian basis sets with density fitting. Elements beyond Kr have scalar-relativistic core potentials, and lighter ones no relativity.", "search": "The learned potential OrbMol-v2 searched each molecule's shapes, conformers and spins. It sought the path from random guesses with the bonds half made, and by drawing the free molecules together, and followed each saddle down on both sides. Isomers of one complex are taken to interconvert freely.", "structures": "The lowest few forms of each molecule and the lowest path's saddles were relaxed in ωB97X-D3(BJ), in def2-TZVP with def2-SVP on C and H. So were that path's intermediates, and the reactants' complex and the deepest one where the potential binds them by over 34 kJ/mol, in one whole spin. That functional also gave the harmonic vibrations (by finite differences), the dipoles, the Mayer bond orders and the Hirshfeld charges, whose free atoms are spherical, spin-restricted Hartree–Fock ones.", "energies": "Single points on those structures in def2-TZVPD, with no counterpoise correction. ωB97M-V is the main method, and each molecule has the spin that is lowest in it. Open shells are unrestricted, and so is a singlet saddle, pair's complex or molecule with a partly filled d shell, where ωB97X-D3(BJ) finds that lower. Those states were tested for stability only in that functional, from which the others start. The d⁰ molecules of Cr, Ru and Os were tested too, unless a doubt says otherwise, but are taken as open shells only where all four functionals prefer that by 8 kJ/mol or more, since exact exchange favours it. Other singlet molecules are restricted and untested. r²SCAN has no exact exchange, and usually puts barriers too low. Spin–orbit coupling is left out, but for the levels of free O, OH and halogen atoms, which are from separate first-order PBE0 runs in our DFT code.", "thermal_terms": "Ideal gases at 1 bar, of rigid rotors with unscaled harmonic vibrations, each in one conformer. The entropy of modes under about 100 cm⁻¹ is damped by Grimme's formula. All the methods share these terms.", "rates": "Transition-state theory from the free reactants over each saddle, with Eckart's tunnelling. That is in series with their meeting, as hard spheres 5 Å across, and with the products' parting, by detailed balance with such a meeting (or for a single product, with its falling apart at kT/h). They're forward rates, in the limit of high pressure, with any complex in a steady state. An error of 10 kJ/mol changes one eightfold at 300 °C. The shared entropies' error can be tenfold too, and isn't in the spread."}, "known_errors": ["Against measurements on small molecules, ωB97M-V missed three of our five marks. Its reaction enthalpies are off by 7 kJ/mol on average (8%) in 27 cases with no transition metal, which passed, and by 20 (24%) in 14 with one, which missed. Its 16 rates of abstraction are off threefold on average, which passed. Its 12 other rates are off twentyfold, and their changes between like cases by 106%, which missed. The worst are its only two of transition metals: Ti(NMe2)4 with NH3 is ten million times too slow, for no known reason, and Fe(CO)4 with H2, which changes spin, 20,000 times too fast. Its 20 activation energies are off by 7 kJ/mol (42%), which missed. In that order CCSD(T), which lacks that Ti case, is off by 6%, 16%, elevenfold, eightfold and 21%. Four more cases have no calculated rate. Nearly all the rates are of silanes and germanes, and none is of Mo, W, Ru, Rh or Ir, nor of an exchange between centres, a silylation, an addition to an oxo or a transfer of O.", "In 47 random cases with a rate, most of them small, a separate search from other random starts gave one over ten times higher in 1 (2%), by 300,000 times, and over ten times lower in 2.", "DFT refines only the potential's lowest saddle for a stage, unless that fails. "], "molecules": {"Mo(PhMe)2": {"spin": "singlet", "reacting_bonds": ["C–H 1.10 Å, order 0.96"], "charges_e": ["Mo +0.24", "C -0.11"], "dipole_D": 0.47, "symmetry_number": 2}, "CH3": {"spin": "doublet", "dipole_D": 0.0, "symmetry_number": 6}, "Mo(cyclo[C(CH2)CHCHCHCHCH])(PhMe)": {"spin": "doublet", "charges_e": ["Mo +0.39"], "dipole_D": 2.68, "symmetry_number": 1}, "CH4": {"spin": "singlet", "reacting_bonds": ["C–H 1.10 Å, order 1.00"], "dipole_D": 0.0, "symmetry_number": 12}}, "reaction_enthalpy_at_298_K_kJ_mol": {"ωB97M-V": -75.5, "PW6B95-D3(BJ)": -68.1, "PBE0-D3(BJ)": -70.9, "r²SCAN-D4": -70.8, "range": "7.4 kJ/mol, 10% of their mean size", "signs": "agree"}, "of_which_zero_point_kJ_mol": 6.8, "reaction_entropy_at_298_K_J_mol_K": 9.7, "ωB97M-V_reaction_free_energy_at_1_bar_kJ_mol": {"100 °C": -78.9, "200 °C": -79.3, "300 °C": -79.6, "400 °C": -79.8}, "paths": [{"whole_spin": "doublet", "tries": 224, "path": "The lowest found. A lower one may exist.", "stages": [{"saddle_between": "the reactants' complex and the products' complex, by descents on the potential, whose saddle is like this one", "imaginary_mode_cm-1": "1830i", "enthalpy_over_the_free_reactants_at_298_K_kJ_mol": {"ωB97M-V": 50.0, "PW6B95-D3(BJ)": 38.5, "PBE0-D3(BJ)": 34.9, "r²SCAN-D4": 33.9, "range": "16.1 kJ/mol, 41% of their mean size", "signs": "agree"}, "of_which_zero_point_kJ_mol": -2.1, "entropy_at_298_K_J_mol_K": -135.1, "parting": ["C–H 1.31 Å, order 0.55"], "forming": ["C–H 1.39 Å, order 0.51"], "charge_on_the_first_reactants_atoms_e": 0.02, "spin_on_them": 0.49, "structure_Å": "Mo 0.00 0.00 0.00; C 1.58 -2.70 -1.46; H 1.67 -3.39 -0.61; H 2.69 -2.01 -1.46; H 1.65 -3.24 -2.42; C 0.41 -1.78 -1.37; C -0.69 -2.08 -0.52; H -0.66 -2.98 0.10; C -1.83 -1.22 -0.47; H -2.66 -1.46 0.19; C -1.87 -0.05 -1.27; H -2.74 0.61 -1.22; C -0.77 0.27 -2.11; H -0.79 1.18 -2.71; C 0.36 -0.58 -2.15; H 1.21 -0.33 -2.80; C 2.26 -1.49 2.12; H 2.93 -1.80 1.31; H 1.59 -2.34 2.35; H 2.87 -1.29 3.01; C 1.46 -0.28 1.72; C 0.16 -0.05 2.24; H -0.28 -0.79 2.93; C -0.59 1.10 1.88; H -1.59 1.25 2.29; C -0.04 2.05 0.98; H -0.62 2.92 0.68; C 1.26 1.83 0.43; H 1.68 2.55 -0.28; C 2.00 0.68 0.81; H 2.99 0.52 0.39; C 3.89 -1.33 -1.58; H 4.38 -1.41 -0.60; H 4.44 -1.84 -2.38; H 3.60 -0.30 -1.83"}], "lowest_complexes_found": [{"what": "the reactants' complex", "enthalpy_over_the_free_reactants_at_298_K_kJ_mol": {"ωB97M-V": -6.0, "PW6B95-D3(BJ)": -6.7, "PBE0-D3(BJ)": -5.9, "r²SCAN-D4": -4.5, "range": "2.2 kJ/mol, of values near zero", "signs": "agree"}, "entropy_at_298_K_J_mol_K": -97.4, "parting": ["C–H 1.10 Å, order 0.96"], "forming": ["C–H 5.17 Å, order 0.00"], "charge_on_the_first_reactants_atoms_e": 0.0, "spin_on_them": 0.02}]}], "rates": {"°C": [100, 200, 300, 400], "log10_rate_constant_cm3_per_molecule_and_s": {"ωB97M-V": [-19.4, -18.3, -17.4, -16.7], "PW6B95-D3(BJ)": [-17.9, -17.0, -16.4, -15.9], "PBE0-D3(BJ)": [-17.4, -16.6, -16.1, -15.6], "r²SCAN-D4": [-17.2, -16.5, -16.0, -15.5], "range": [2.2, 1.8, 1.4, 1.2]}, "ωB97M-V_log10_chance_per_collision": [-10.1, -9.1, -8.3, -7.6], "ωB97M-V_limited_at_300_°C_by": "a saddle", "ωB97M-V_tunnelling_factor_at_the_highest_saddle": [14.0, 4.5, 2.7, 2.0]}, "run_times": ["search over shapes, conformers and spins, with the learned potential OrbMol-v2, 2 runs (30 to 31 atoms): 199 to 245 s each on 16 vCPUs (AMD EPYC).", "ωB97X-D3(BJ) relaxations and vibrations, and single points in four functionals, in PySCF, 2 runs (30 to 31 atoms): 4,931 to 7,418 s each on 16 vCPUs (AMD EPYC).", "search over shapes, conformers and spins, with the learned potential OrbMol-v2, 2 runs (4 to 5 atoms): 9 to 13 s each on 4 vCPUs (AMD EPYC, Intel Xeon).", "ωB97X-D3(BJ) relaxations and vibrations, and single points in four functionals, in PySCF, 2 runs (4 to 5 atoms): 15 to 17 s each on 4 vCPUs (AMD EPYC).", "search for a reaction's path, with the learned potential OrbMol-v2, 2 runs (35 atoms): 1,413 to 2,056 s each on 16 vCPUs (AMD EPYC).", "ωB97X-D3(BJ) saddle search and vibrations, and single points in four functionals, in PySCF (35 atoms): 9,989 s on 16 vCPUs (AMD EPYC).", "ωB97X-D3(BJ) relaxation of a complex, its vibrations, and single points in four functionals, in PySCF (35 atoms): 12,485 s on 16 vCPUs (AMD EPYC)."]}